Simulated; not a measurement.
{"material": "P3₁21 IrGe₄(0001) on R-3 CrCl₃(0001)", "family": "metals on semiconductors and insulators", "design": {"substrate": "CrCl3", "film": "IrGe4", "fit": 1}, "method": "One abrupt interface between two stoichiometric slabs in vacuum, at 0 K, with the film strained to the substrate. Indices are on the axes of each space group's standard setting. Each crystal was relaxed beforehand in r²SCAN+rVV10 in VASP. The learned potential PET-MAD ranked its faces and endings, and with D3 chose the arrangement, and but for magnetic metals and some other magnets set the film's thinning and inner displacements and each slab's far face, which DFT holds as they are. r²SCAN+rVV10 in our DFT code (PAW, 480 eV, dipole correction) relaxed up to 6 Å on each side of the interface, and the same atoms of each slab alone, for up to three pairs of endings. The values are those of the pair with the highest work of separation less the cost of its two cuts, which is the potential's less what the bare slabs gain in DFT. Band edges are those of the unstrained bulk crystals in HSE06, plus any spin–orbit shift from r²SCAN in VASP, lined up by the atoms' potentials in each slab's middle, and followed to the interface along any field there.", "check_against_measurements": {"summary": "The barriers were compared with published measurements on 249 pairs, whatever face was measured and with a pair's two barriers related by its measured gap, and were 0.45 eV off for electrons and 0.53 for holes (root mean square), with the largest misses on wide gaps. Their differences between two substrates under one metal beat predicting none, though for electrons only narrowly without the gaps of over 5 eV, but those between two metals on one substrate didn't: they were 0.44 eV off against 0.38, though 70% of those measured at 0.2 eV or more had the right sign. The works were compared with those of 62 pairs, mostly from liquid drops on ceramics or glass and then raised by 28% (the median by which the solid metals' calculated surface energies exceed their liquids' measured surface tensions), and were 0.76 J/m² too high on average, most of all on nitrides, SiC and diamond, and their differences were worse than predicting none (1.04 against 0.54 J/m²). The dipole is unchecked. Where two metals' barriers were calculated to differ by 0.65 eV or more, the measured difference was typically a third of that, so a ranking of metals is the calculation's, and may not hold in real contacts. The 25 electron barriers that were calculated at 0.6 eV or less, with 1.5 eV or more for holes, were 0.5 eV too low on average. About a fifth of the library was added after this comparison: most of its magnets, ordered alloys and semimetals, every crystal of over 24 atoms, and those with Pr, Nd or a noble gas. Eleven electron barriers with those metals, seven of them Cr's, were then 0.77 eV off, or 0.43 without Cr on BN, which was 2.2 eV too low. Three more were stopped unfinished.", "properties": {"electron barrier": {"bar": "missed, with an error in a change of substrate of 0.63 eV, against a bar of 0.40 and 1.31 for predicting no change", "least_change_taken_as_resolved": "0.65 eV"}, "hole barrier": {"bar": "missed, with an error in a change of substrate of 0.80 eV, against a bar of 0.40 and 1.71 for predicting no change", "least_change_taken_as_resolved": "0.8 eV"}}, "failed": {"a barrier's change between two metals on one substrate": "an error of 0.44 eV, against a bar of 0.40 and 0.38 for predicting no change", "work of separation": "an error in a change of 1.04 J/m², against a bar of 0.45 and 0.54 for predicting no change"}}, "known_limit": "Against measurements of liquid metals on crystals with a gap, this method's works of separation did worse than predicting no change. They are those of ideal, clean faces, and can be many times the measured ones, above all on diamond, SiC and nitrides. Our DFT code often warns that a k-mesh, which is shifted off Γ, lacks the crystal's symmetry. For 107 bulk crystals with that warning, the HSE06 gaps were within 0.1 eV of VASP's. Its effect on the slabs is untested.", "warnings": ["HSE06 can miss a magnet's gap by over 1 eV. It makes those of iron(III)'s and chromium(III)'s oxides too wide, and those of manganese(II)'s compounds too narrow.", "Nothing tests how far the two crystals would react in time, or whether this interface could be grown. Other faces, endings or oxygen contents can give very different values."], "substrate": {"formula": "CrCl3", "space_group": "R-3", "lattice_lengths_A": [5.952, 5.952, 17.203], "face": "(0001)", "cells_in_the_ending": 1, "outer_planes_before_relaxing": "Cl₃, Cr₂ at 1.3 Å, Cl₃ at 2.7 Å", "on_the_relaxed_bare_face": "each element's outermost atom lies at a depth of 0.0 Å for Cl and 1.3 Å for Cr", "hse06_gap_eV": 3.91, "r2scan_rvv10_gap_without_spin_orbit_coupling_eV": 2.43, "spin_orbit_coupling_included": false, "bare_ionisation_energy_eV": 8.34, "bare_electron_affinity_eV": 4.43}, "film": {"formula": "IrGe4", "space_group": "P3_121", "lattice_lengths_A": [6.206, 6.206, 7.779], "face": "(0001)", "cells_in_the_ending": 1, "outer_planes_before_relaxing": "Ge, Ge at 0.9 Å, Ir at 1.3 Å, Ge at 1.7 Å (the cut goes through a plane of Ge₂, and leaves it partly filled, with Ge)", "on_the_relaxed_bare_face": "each element's outermost atom lies at a depth of 0.0 Å for Ge and 1.3 Å for Ir", "note": "The lattice lengths are the unstrained crystal's, and the bare levels the strained film's.", "bare_work_function_eV": 4.64}, "fit": "1 cell of IrGe₄(0001) on 1 of CrCl₃(0001), with [11-20] along [2-1-10], in 30.7 Å² and 57 atoms; the film is strained by −4.1% and −4.1% in the plane and +3.0% along its normal", "values": {"electron_barrier_eV": 0.65, "hole_barrier_eV": 3.26, "work_of_separation_J_per_m2": 0.25, "shortest_distance_across_A": 3.62, "interface_dipole_eV": -0.44}, "standard_errors": {}, "definitions": {"electron_barrier_eV": "The substrate's conduction edge less the Fermi level.", "hole_barrier_eV": "The Fermi level less the substrate's valence edge.", "work_of_separation_J_per_m2": "The energy to part the interface into two relaxed slabs, with the film still strained.", "shortest_distance_across_A": "The shortest distance between an atom of the substrate and one of the film.", "interface_dipole_eV": "How far joining raises the film's levels against the substrate's, from where a common vacuum level puts them."}, "search": ["the learned potential PET-MAD, with D3's dispersion, relaxed 48 placings of 3 pairs of endings, and has a work of separation of 0.19 J/m² for this one", "CrCl₃ ends, before relaxing and in one cell of its face, in Cl₃, Cr₂ at 1.3 Å, Cl₃ at 2.7 Å", "IrGe₄ ends, before relaxing and in one cell of its face, in Ge, Ge at 0.9 Å, Ir at 1.3 Å, Ge at 1.7 Å (the cut goes through a plane of Ge₂, and leaves it partly filled, with Ge)", "IrGe₄ is chiral, and the search may have laid it in either hand", "the potential has no spin, and was given Al in place of Cr", "in the search, magnetic CrCl₃ kept its bulk's structure throughout"], "other_endings": ["in the same DFT with IrGe₄ ending in Ge₂, Ge at 0.9 Å, Ir at 1.3 Å, Ge at 1.7 Å, which ranks 0.04 J/m² behind: electron barrier 0.66 eV, hole barrier 3.25 eV, dipole −0.30 eV and work of separation 0.25 J/m², with a bare work function of 4.78 eV for IrGe₄ and Ge–Cl nearest across (its joined cell's furthest atom, of Ge, moved 0.63 Å)", "in the same DFT with IrGe₄ ending in Ge, Ir at 0.4 Å, Ge at 0.8 Å, Ge₂ at 1.7 Å, which ranks 0.07 J/m² behind: electron barrier 0.66 eV, hole barrier 3.26 eV, dipole −0.33 eV and work of separation 0.25 J/m², with a bare work function of 4.75 eV for IrGe₄ and Ge–Cl nearest across (its joined cell's furthest atom, of Ge, moved 0.30 Å)"], "bonding": "shortest distance across 3.62 Å (Ge–Cl, the film's atom first); contacts within 1.17 times their covalent radii and 0.7 Å of both atoms' shortest: none", "magnetism": ["bulk CrCl₃ is ferromagnetic, with 3.0 µB on Cr and 3.0 µB for each formula unit, which came lowest from 8 collinear starts in VASP's r²SCAN before it was relaxed, though another nearly ties with it; longer and non-collinear orders weren't tried, and the real crystal's may differ", "in our DFT code's spheres, which differ from VASP's, its magnetic atoms nearest the interface have 2.7 µB on Cr, against 2.7 µB on Cr at the bare face; inside the slab they have 2.7 µB on Cr", "with spins started as in the bulk, the joined cell has 24.1 µB, and its parts 24.0"], "moments_of_the_structures_atoms_bohr_magnetons": [-0.01, -0.01, -0.01, 2.7, 2.7, -0.01, -0.01, -0.01, -0.01, -0.01, -0.01, 2.7, 2.7, -0.01, -0.01, -0.01, -0.01, -0.01, -0.01, 2.7, 2.7, -0.01, -0.01, -0.01, -0.01, -0.01, -0.01, 2.71, 2.74, -0.01, -0.01, -0.01, -0.0, 0.0, -0.0, -0.0, -0.0, -0.0, -0.0, -0.0, -0.0, -0.0, -0.0, -0.0, 0.0, 0.0, -0.0, -0.0, 0.0, -0.0, -0.0, -0.0, -0.0, 0.0, -0.0, 0.0, 0.0], "structure": {"cell_A": [[5.952, 0.0, 0.0], [2.976, 5.154, 0.0], [0.0, 0.0, 50.4]], "symbols": "Cl Cl Cl Cr Cr Cl Cl Cl Cl Cl Cl Cr Cr Cl Cl Cl Cl Cl Cl Cr Cr Cl Cl Cl Cl Cl Cl Cr Cr Cl Cl Cl Ge Ge Ir Ge Ge Ge Ge Ir Ge Ge Ge Ge Ir Ge Ge Ge Ge Ir Ge Ge Ge Ge Ir Ge Ge", "substrate_atoms": 32, "positions_from_the_learned_potential_A": [[2.1, 3.44, 7.16], [4.91, 1.62, 7.16], [1.92, 0.1, 7.16], [2.98, 1.72, 8.49], [2.98, 5.15, 8.5], [3.86, 3.43, 9.83], [4.02, 0.1, 9.83], [1.05, 1.62, 9.83], [5.07, 1.72, 12.9], [4.91, 5.06, 12.9], [7.88, 3.53, 12.9], [5.95, 0.0, 14.23], [5.95, 3.44, 14.23], [6.83, 1.71, 15.56], [4.02, 3.53, 15.56], [7.0, 5.06, 15.56], [2.1, 0.0, 18.63], [1.93, 3.34, 18.63], [4.9, 1.81, 18.63], [5.95, 3.44, 19.96], [2.98, 1.72, 19.96], [6.83, 5.15, 21.29], [7.0, 1.82, 21.29], [4.03, 3.34, 21.29], [2.1, 3.44, 24.37], [4.91, 1.62, 24.37], [1.92, 0.1, 24.37], [2.98, 1.72, 25.69], [2.98, 5.15, 25.7], [3.86, 3.43, 27.03], [4.02, 0.1, 27.03], [1.05, 1.62, 27.03], [3.34, 3.21, 43.24], [3.52, 0.71, 42.55], [4.37, 4.9, 41.81], [1.34, 2.26, 41.7], [3.68, 2.78, 40.64], [5.23, 0.2, 40.67], [5.53, 4.73, 39.72], [7.54, 3.35, 39.24], [5.53, 1.97, 38.87], [3.73, 3.81, 37.96], [2.3, 1.34, 37.94], [7.18, 4.44, 37.04], [4.38, 1.74, 36.6], [0.63, 0.67, 36.18], [2.93, 3.35, 35.26], [5.75, 3.36, 35.28], [3.61, 0.92, 34.31], [4.38, 4.97, 33.96], [7.18, 2.24, 33.55], [3.8, 2.97, 32.48], [5.29, 0.19, 32.52], [5.59, 4.77, 31.64], [7.51, 3.26, 31.42], [5.49, 1.98, 30.75], [2.93, 1.73, 30.12]], "relaxed_positions_A": [[2.1, 3.44, 7.16], [4.91, 1.62, 7.16], [1.92, 0.1, 7.16], [2.98, 1.72, 8.49], [2.98, 5.15, 8.5], [3.86, 3.43, 9.83], [4.02, 0.1, 9.83], [1.05, 1.62, 9.83], [5.07, 1.72, 12.9], [4.91, 5.06, 12.9], [7.88, 3.53, 12.9], [5.95, 0.0, 14.23], [5.95, 3.44, 14.23], [6.83, 1.71, 15.56], [4.02, 3.53, 15.56], [7.0, 5.06, 15.56], [2.1, 0.0, 18.63], [1.93, 3.34, 18.63], [4.9, 1.81, 18.63], [5.95, 3.44, 19.96], [2.98, 1.72, 19.96], [6.83, 5.15, 21.29], [7.0, 1.82, 21.29], [4.03, 3.34, 21.29], [2.1, 3.43, 24.38], [4.9, 1.62, 24.38], [1.93, 0.1, 24.38], [2.98, 1.72, 25.72], [2.98, 5.15, 25.72], [3.86, 3.43, 27.06], [4.02, 0.1, 27.06], [1.05, 1.61, 27.07], [3.32, 3.22, 43.22], [3.5, 0.72, 42.53], [4.35, 4.91, 41.8], [1.32, 2.27, 41.68], [3.66, 2.79, 40.62], [5.21, 0.21, 40.66], [5.52, 4.74, 39.7], [7.52, 3.36, 39.22], [5.51, 1.98, 38.85], [3.71, 3.82, 37.94], [2.28, 1.35, 37.92], [7.16, 4.45, 37.02], [4.36, 1.74, 36.58], [0.61, 0.68, 36.16], [2.92, 3.35, 35.23], [5.74, 3.38, 35.27], [3.61, 0.93, 34.28], [4.37, 4.98, 33.94], [7.16, 2.25, 33.53], [3.78, 2.97, 32.46], [5.31, 0.17, 32.49], [5.61, 4.79, 31.64], [7.5, 3.26, 31.39], [5.5, 1.99, 30.74], [2.96, 1.71, 30.14]], "largest_force_eV_per_A": 0.037}, "notes_on_the_results": {"warnings": ["Real CrCl₃ is an antiferromagnet, whose ferromagnetic layers alternate in direction."]}, "run_times": ["structure search with the learned potential PET-MAD and D3 (57 atoms): 134 s on 16 vCPUs (AMD EPYC).", "r²SCAN+rVV10 potentials and edges of a bulk crystal in our DFT code (8 atoms): 11 s on 16 vCPUs (AMD EPYC).", "HSE06 band edges of a bulk crystal in our DFT code (8 atoms): 15 s on 16 vCPUs (AMD EPYC).", "r²SCAN+rVV10 relaxation of a slab in our DFT code, 7 runs (25 to 57 atoms): 57 to 933 s each on 16 vCPUs (Intel Xeon).", "r²SCAN+rVV10 single point of a slab in our DFT code, 7 runs (25 to 57 atoms): 47 to 521 s each on 16 vCPUs (AMD EPYC, Intel Xeon)."]}